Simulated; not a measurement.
{"series": "The cleavage of fcc crystals on (1 1 1), with V on their sites, 1 in 4 cells", "what_changes": "the crystal", "about": "These values are gathered from the members' own records, and the series may have further members that aren't given here. A pair of members is compared in the methods that have both. The methods disagree on it if two put it in opposite orders, each by more than any stated margin, and it's otherwise too close to tell if one is within that margin. Signs are counted likewise. A percentage is null where the mean size is within the margin. Agreement between methods doesn't show that they're right.", "quantities": [{"quantity": "the change in the relaxed work of separation, in eV for each guest"}, {"quantity": "the change in the peak of the rigid traction, in per cent", "methods_and_checks": ["The work of separation is the energy to part the crystal at a cut, per unit area, and so is the sum of the two new faces' energies. The rigid one moves the two sides apart with no atom relaxed, and the traction is its slope with the opening. The relaxed work's change for each guest is the guest's energy on the new face less that in the crystal, which is the segregation energy in Rice and Wang's theory of embrittlement. A negative one weakens the crystal. The number of guests is fixed, as in a fast fracture, and every cell is neutral. r²SCAN relaxed a member in VASP 6.6.1 (a patched build), and any other functional is a single point on its structures, strained to its own lattice but for HSE06 and r²SCAN+rVV10. On the cases calculated so far, the main method missed its check against published measurements, most of them taken from abstracts or at second hand: against solutes' measured enthalpies of segregation to elements' surfaces, the sign was right in 63 of 69. The size was off by 85% (0.33 eV) at the median of 30, and typically 1.7 times the measured one, and the order was right in 87% of the pairs whose measurements differ by over 30%."], "agreement": {"margin": 1.0, "all methods": {"on_each_pair's_order": {"agree": 3, "disagree": 0, "too_close_to_tell": 3}}, "PBEsol against r2SCAN": {"on_each_pair's_order": {"agree": 3, "disagree": 0, "too_close_to_tell": 3}, "mean_difference": 2.5, "mean_absolute_difference_as_percent_of_the_mean_size": 48.9}, "RPBE against r2SCAN": {"on_each_pair's_order": {"agree": 3, "disagree": 0, "too_close_to_tell": 3}, "mean_difference": 2.75, "mean_absolute_difference_as_percent_of_the_mean_size": 48.0}}}]}